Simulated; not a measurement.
{"film": "amorphous In–Ga–Zn oxide (In:Ga:Zn = 3:1:2)", "defect": "an added H₂ molecule", "series": "H₂ molecules in amorphous In–Ga–Zn oxide (In:Ga:Zn = 3:1:2), from site to site", "method": "Plane-wave PAW DFT in our DFT code, at the one k-point (¼, ¼, ¼) and at the film's own fixed lattice. r²SCAN found the structures, with the middle of a smooth cutoff at 330 eV in the searches and then at 540 eV. HSE06, DD-PBE0 and HISS are single points at those structures, at 510 eV. DD-PBE0 has 1/ε∞ = 0.26 of exact exchange, by the film's calculated ε∞, and HISS is a double range-separated hybrid. An even number of electrons was relaxed without spin, and then tested for a lower magnetic state in r²SCAN, but in the hybrids only at saddles with a narrow gap. \"HSE06, relaxed\" is no single point, but has each structure converged again in HSE06. At each charge DFT relaxed starting structures about the site, and for a full shell that stayed there a learned potential proposed more. The lowest form at the site was taken, which needn't be the lowest in the cell. Where hops were searched, it then settled, step by step, into any lower minimum that it reaches with its electrons kept, either over less than 0.2 eV or, if that minimum is no hop away, by a way no higher than its lowest hop. Values are for the settled form unless they say otherwise. Only intact H₂ was searched, and a split pair may lie lower. Its turning is treated as a harmonic vibration, which is crude in a wide void. A hop moves an O or H by over 1.5 Å to another site, or changes what an H is bonded to. It keeps any trapped electrons at every minimum and saddle on its way, and in r²SCAN has a barrier back of at least 0.15 eV. Its barrier is r²SCAN's highest saddle over the start, with no zero-point energy or correction for images. Where it has several, those within 0.1 eV of that one were tested too, and some lower ones, as where its prefactor is large. Its rate adds the waiting time over any of them that lengthens the wait by a quarter or more in some method. An untested one may still be the slowest. A rate is along that one way, and counts no time in any minimum but the start. A hop's end may fall further. A single hop may be undone, so these aren't the activation energies of diffusion. Climbing-image nudged elastic bands (NEBs) ran towards the likeliest neighbouring minima. A saddle was sought at each hump, and any that converged was relaxed down both sides, until saddles, or NEBs with no hump, joined the two ends, or a few rounds had run. The lowest hops found are given, with each sort of end in turn. Rates are from harmonic transition-state theory with quantum modes and no thermal expansion, times Skodje and Truhlar's tunnelling factor for a parabolic barrier. A prefactor is one saddle's rate divided by exp(−barrier/kT), so it includes the zero-point energy, which the barrier leaves out. Every method's rate has r²SCAN's prefactor, in which any other mode within 15 cm⁻¹ of zero counts as 15. The modes are the whole cell's, at the lower cutoff. Structures and charges are r²SCAN's. In, Ga and Zn count as bonded to O within 2.65, 2.35 and 2.5 Å, and to H within 2.45, 2.2 and 2.25. A bond to O is broken or made if it passes that by 0.15 Å on both sides. Coordinates are in Å from the O, the vacant site, the H or the middle of two H.", "film's_making": "The film is modelled by 7 cubic, periodic and stoichiometric cells of 168 atoms, with no surface and no hydrogen of their own. A learned potential cooled each from a melt, at 10 K/ps from 1,900 to 700 K, at no pressure. 1 more of this film's cells was dropped for beginning to crystallise. r²SCAN relaxed the cells to zero pressure, though a cube keeps a shear stress of about 1 GPa, and aged them: it put a vacancy (neutral, and +2) or a proton at each O, or a hydride beside each metal atom, relaxed, undid that and relaxed again, and kept any form that was over 0.04 eV lower with no O–O or metal–metal bond. A wider search can still find lower ones. A sputtered or ALD film isn't made so, and its structure may differ.", "known_errors": "At 34 sites r²SCAN's search was repeated with twice the effort and another seed. Of their 50 lowest barriers, 37 stayed within 0.05 eV. The rest moved by a median of 24%, and three several-fold, mostly as the defect began in another form. At the full cutoff and with opposite finite differences, 12 hops' r²SCAN prefactors moved by 0.08 of a decade (root mean square; 20%), but the harmonic approximation itself wasn't tested. Converged again in cells eight times as large, in r²SCAN at the lower cutoff, 61 barriers moved by 0.10 eV (root mean square; 12% of their mean), and most where the defect rearranges the film widely. Nine more had saddles whose filled level lay over r²SCAN's conduction edge or within 0.3 eV of it, and at least four of those ionised. Even with their electrons kept at the defect, the nine fell by 25% on average (17% in HSE06 at those structures), and two by over 75%. At the same structures, 31 r²SCAN barriers differed in VASP by 0.05 eV (root mean square; 6%). Against the RPA at the same structures, 36 barriers of defects with H were on average 12% lower in r²SCAN, and 7 to 8% in HSE06 and DD-PBE0, while HISS's scattered by 12%. For 24 of bare vacancies, the root mean square difference was 5% in HSE06 and DD-PBE0, 10% in r²SCAN and 14% in HISS.", "lab_check": "We found no measured barrier or rate that is known to be this defect's, so these values are unchecked. Models of films' anneals and transistors' drift that were built on like calculations have missed their tests against measurements.", "cell": {"atoms": "In36 Ga12 Zn24 O96", "side_Å": 13.04, "film's_density_g/cm³": 6.19}, "site": "cell 3, site 96, an O that was chosen beside its cell's widest void", "charges": [{"charge": "0", "start": {"hydrogen_is": "H₂", "hydrogen": [{"nearest_O_Å": 2.857, "other_H_Å": 0.748, "Bader_charge_e": -0.01}, {"nearest_O_Å": 2.738, "other_H_Å": 0.748, "Bader_charge_e": 0.0}]}, "search": "33 relaxations at neighbouring places, 27 NEBs and 34 saddles", "hops": [{"hop": "from H₂ to one H on metal and a hydroxyl", "saddles_on_the_way": 1, "H_moves_Å": [1.91, 1.31], "film's_change": {"furthest_move": "O by 0.48 Å"}, "saddle": {"its_unstable_mode_moves_most": "H", "hydrogen": [{"nearest_O_Å": 1.3, "next_O_Å": 2.6, "between_those_O_Å": 2.78, "nearest_O's_metals": "Ga at 1.84 Å (4 O), In at 2.14 Å (5 O), In at 2.37 Å (6 O)", "other_H_Å": 0.948, "Bader_charge_e": 0.38}, {"nearest_O_Å": 2.247, "its_metals": "In at 1.96 Å (5 O)", "other_H_Å": 0.948, "Bader_charge_e": -0.37}], "atoms_within_3.5_Å_of_the_moving_H_xyz": "H 0.00 0.00 0.00; H 0.78 0.20 -0.50; O -1.04 -0.23 0.75; Ga -0.81 -1.98 1.28; In -0.64 1.48 1.97; O 1.04 -1.98 1.33; In 2.25 1.42 -0.06; O -1.72 2.32 0.29; In -2.84 0.71 -0.48; O 0.93 2.67 1.24; O 2.89 0.20 1.66; Ga 1.87 -0.96 2.62; O 1.43 2.78 -1.50; O 0.49 0.09 3.44; O -1.59 -3.11 0.04", "imaginary_wavenumber_cm⁻¹": 717}, "end": {"hydrogen_is": "one H on metal and a hydroxyl", "hydrogen": [{"nearest_O_Å": 1.012, "next_O_Å": 2.54, "between_those_O_Å": 2.73, "nearest_O's_metals": "Ga at 1.88 Å (4 O), In at 2.22 Å (5 O), In at 2.43 Å (6 O)", "other_H_Å": 1.404, "Bader_charge_e": 0.56}, {"nearest_O_Å": 2.4, "its_metals": "In at 1.80 Å (5 O)", "other_H_Å": 1.404, "Bader_charge_e": -0.43}]}, "end_over_the_start_eV": {"r²SCAN": 0.33, "HSE06": 0.26, "DD-PBE0": 0.25, "HISS": 0.22, "HSE06, relaxed": 0.26}, "barrier_eV": {"r²SCAN": 0.51, "HSE06": 0.53, "DD-PBE0": 0.53, "HISS": 0.58, "HSE06, relaxed": 0.54}, "barrier's_range_across_methods": {"eV": 0.08, "percent_of_their_mean": 14}, "zero-point_change_eV": 0.02, "rates": {"100 °C": {"prefactor_THz": 0.14, "log10_of_the_rate_per_second": {"r²SCAN": 4.3, "HSE06": 4.0, "DD-PBE0": 4.0, "HISS": 3.3, "HSE06, relaxed": 3.9}, "range_in_decades": 1.0, "H's_rate_over_D's": 2.2}, "250 °C": {"prefactor_THz": 0.083, "log10_of_the_rate_per_second": {"r²SCAN": 6.0, "HSE06": 5.8, "DD-PBE0": 5.8, "HISS": 5.3, "HSE06, relaxed": 5.8}, "range_in_decades": 0.7, "H's_rate_over_D's": 2.1}, "400 °C": {"prefactor_THz": 0.058, "log10_of_the_rate_per_second": {"r²SCAN": 7.0, "HSE06": 6.8, "DD-PBE0": 6.8, "HISS": 6.4, "HSE06, relaxed": 6.8}, "range_in_decades": 0.6, "H's_rate_over_D's": 2.0}}}, {"hop": "from H₂ to one H on metal and a hydroxyl", "saddles_on_the_way": 1, "H_moves_Å": [1.42, 1.99], "film's_change": {"furthest_move": "O by 0.38 Å"}, "saddle": {"its_unstable_mode_moves_most": "H", "hydrogen": [{"nearest_O_Å": 2.242, "its_metals": "In at 2.05 Å (5 O)", "other_H_Å": 0.96, "Bader_charge_e": -0.35}, {"nearest_O_Å": 1.333, "next_O_Å": 2.91, "between_those_O_Å": 2.82, "nearest_O's_metals": "Zn at 1.95 Å (4 O), In at 2.15 Å (6 O), In at 2.29 Å (5 O)", "its_metals": "In at 2.09 Å (5 O)", "other_H_Å": 0.96, "Bader_charge_e": 0.35}], "atoms_within_3.5_Å_of_the_moving_H_xyz": "H 0.00 0.00 0.00; H -0.04 -0.85 0.44; O 0.45 1.24 -0.20; In 1.53 0.04 1.42; Zn 1.45 1.36 -1.87; In -0.95 2.37 0.99; O 0.16 1.30 2.60; O -2.88 0.02 -1.20; O 2.14 -0.42 -2.29; O -2.51 1.02 1.69; O 3.03 -1.13 0.45; O -0.72 -0.33 -3.33", "imaginary_wavenumber_cm⁻¹": 1164}, "end": {"hydrogen_is": "one H on metal and a hydroxyl", "hydrogen": [{"nearest_O_Å": 2.745, "its_metals": "In at 1.74 Å (5 O)", "other_H_Å": 2.395, "Bader_charge_e": -0.36}, {"nearest_O_Å": 0.974, "next_O_Å": 2.52, "between_those_O_Å": 3.38, "nearest_O's_metals": "Zn at 2.01 Å (4 O), In at 2.22 Å (6 O), In at 2.57 Å (5 O)", "other_H_Å": 2.395, "Bader_charge_e": 0.59}]}, "end_over_the_start_eV": {"r²SCAN": -0.24, "HSE06": -0.34, "DD-PBE0": -0.35, "HISS": -0.38, "HSE06, relaxed": -0.34}, "barrier_eV": {"r²SCAN": 0.69, "HSE06": 0.69, "DD-PBE0": 0.69, "HISS": 0.76, "HSE06, relaxed": 0.7}, "barrier's_range_across_methods": {"eV": 0.08, "percent_of_their_mean": 11}, "zero-point_change_eV": 0.01, "rates": {"100 °C": {"prefactor_THz": 0.76, "log10_of_the_rate_per_second": {"r²SCAN": 2.6, "HSE06": 2.5, "DD-PBE0": 2.5, "HISS": 1.6, "HSE06, relaxed": 2.5}, "range_in_decades": 1.0, "H's_rate_over_D's": 3.5}, "250 °C": {"prefactor_THz": 0.29, "log10_of_the_rate_per_second": {"r²SCAN": 4.9, "HSE06": 4.8, "DD-PBE0": 4.8, "HISS": 4.1, "HSE06, relaxed": 4.8}, "range_in_decades": 0.7, "H's_rate_over_D's": 2.6}, "400 °C": {"prefactor_THz": 0.18, "log10_of_the_rate_per_second": {"r²SCAN": 6.1, "HSE06": 6.1, "DD-PBE0": 6.1, "HISS": 5.6, "HSE06, relaxed": 6.0}, "range_in_decades": 0.6, "H's_rate_over_D's": 2.3}}}, {"hop": "H₂ moves to another place", "saddles_on_the_way": 1, "H_moves_Å": [5.02, 4.86], "film's_change": {"furthest_move": "O by 0.17 Å"}, "saddle": {"its_unstable_mode_moves_most": "H", "hydrogen": [{"nearest_O_Å": 2.198, "its_metals": "Zn at 2.03 Å (4 O)", "other_H_Å": 0.755, "Bader_charge_e": -0.06}, {"nearest_O_Å": 1.902, "its_metals": "Zn at 2.18 Å (4 O)", "other_H_Å": 0.755, "Bader_charge_e": 0.05}], "atoms_within_3.5_Å_of_the_moving_H_xyz": "H 0.00 0.00 0.00; H 0.16 0.70 -0.24; Zn 1.80 -0.15 0.93; O 0.24 -0.41 2.15; O -2.34 -0.30 0.29; O 0.02 1.75 -1.82; Ga -1.56 -0.58 1.95; O 2.53 -0.26 -0.90; O -0.62 -0.73 -2.55; In -1.80 0.85 -1.97; In 1.23 0.21 -2.59; O 0.50 -3.41 -0.16", "imaginary_wavenumber_cm⁻¹": 242}, "end": {"hydrogen_is": "H₂", "hydrogen": [{"nearest_O_Å": 1.926, "other_H_Å": 0.752, "Bader_charge_e": 0.09}, {"nearest_O_Å": 2.458, "other_H_Å": 0.752, "Bader_charge_e": -0.11}]}, "end_over_the_start_eV": {"r²SCAN": 0.43, "HSE06": 0.45, "DD-PBE0": 0.43, "HISS": 0.4, "HSE06, relaxed": 0.45}, "barrier_eV": {"r²SCAN": 1.04, "HSE06": 1.02, "DD-PBE0": 1.0, "HISS": 0.92, "HSE06, relaxed": 1.02}, "barrier's_range_across_methods": {"eV": 0.12, "percent_of_their_mean": 12}, "zero-point_change_eV": 0.11, "rates": {"100 °C": {"prefactor_THz": 0.0077, "log10_of_the_rate_per_second": {"r²SCAN": -4.1, "HSE06": -3.9, "DD-PBE0": -3.7, "HISS": -2.5, "HSE06, relaxed": -3.9}, "range_in_decades": 1.6, "H's_rate_over_D's": 1.0}, "250 °C": {"prefactor_THz": 0.012, "log10_of_the_rate_per_second": {"r²SCAN": 0.1, "HSE06": 0.2, "DD-PBE0": 0.4, "HISS": 1.3, "HSE06, relaxed": 0.3}, "range_in_decades": 1.2, "H's_rate_over_D's": 1.1}, "400 °C": {"prefactor_THz": 0.014, "log10_of_the_rate_per_second": {"r²SCAN": 2.4, "HSE06": 2.5, "DD-PBE0": 2.6, "HISS": 3.3, "HSE06, relaxed": 2.5}, "range_in_decades": 0.9, "H's_rate_over_D's": 1.2}}}]}], "note_on_the_runs": "A run of rough relaxations has up to four, with the time of all and the steps of the longest.", "run_times": ["rough r²SCAN relaxations of a search, in our DFT code, 9 runs (170 atoms): 94 to 558 s each on 8 vCPUs (AMD EPYC).", "rough r²SCAN bands, with their saddles and descents, in our DFT code, 27 runs (170 atoms): 718 to 2,769 s each on 8 vCPUs (AMD EPYC, Intel Xeon).", "r²SCAN saddle search and single point, in our DFT code, 3 runs (170 atoms): 231 to 337 s each on 8 vCPUs (AMD EPYC).", "single points in HSE06, DD-PBE0, HISS, with the search for lower states, in our DFT code, 6 runs (170 atoms): 39 to 60 s each on one H200.", "HSE06 saddle search and single point, in our DFT code, 3 runs (170 atoms): 28 to 39 s each on one H200.", "r²SCAN relaxation and single point, in our DFT code, 3 runs (170 atoms): 176 to 234 s each on 8 vCPUs (AMD EPYC).", "HSE06 relaxation and single point, in our DFT code, 3 runs (170 atoms): 31 to 36 s each on one H200.", "the whole cell's rough r²SCAN force constants, by finite differences, in our DFT code, 4 runs (170 atoms): 188 to 243 s each on one H200."]}